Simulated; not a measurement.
{"step": "AlCl3* → AlCl2* + Cl*", "face": "Mo(111)", "method": "r²SCAN+rVV10 single points in two plane-wave PAW programs, our DFT code and VASP 6.6.1 (at 600 eV, mostly on its GW or hard potentials, with real-space projectors and from a rough start in RPBE), on a saddle and the minima on its two sides, as rev-vdW-DF2 made them from a learned potential's path. They share the slab of 84 atoms, the k-mesh and the smearing. Both values are without spin, so that they can be compared. rev-vdW-DF2 found no moment at the saddle, though r²SCAN may have a lower, magnetic state. The minima needn't be the lowest states of the reactants and products, and a star marks what is adsorbed. This tests the programs, and says nothing of the functional's own error.", "bonded": {"before": "Al to 7 Mo; Cl to 1 Mo (×3)", "top": "Al to 7 Mo; Cl to 1 Mo (×2); Cl to 2 Mo", "after": "Al to 7 Mo; Cl to 1 Mo (×2); Cl to 3 Mo"}, "top_above_the_minimum_before_it_eV": {"our DFT code": 0.294, "VASP": 0.298, "difference": "0.004 eV, 1.4% of their mean size"}, "top_above_the_minimum_after_it_eV": {"our DFT code": 0.3, "VASP": 0.3, "difference": "0.000 eV, 0.0% of their mean size"}, "run_times": ["r²SCAN+rVV10 single point on a slab in our DFT code, with a search for lower electronic states, 3 runs (88 atoms): 228 to 562 s each on 16 vCPUs (AMD EPYC, Intel Xeon)."]}